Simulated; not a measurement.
{"material": "Pa-3 RuTe₂(110) on Pnma ThS₂(100)", "family": "junctions of semiconductors and insulators", "design": {"substrate": "ThS2", "film": "RuTe2", "fit": 1}, "method": "One abrupt interface between two stoichiometric slabs in vacuum, at 0 K, with the film strained to the substrate. Indices are on the axes of each space group's standard setting. Each crystal was relaxed beforehand in r²SCAN+rVV10 in VASP. The learned potential PET-MAD ranked its faces and endings, and with D3 chose the arrangement, and but for magnetic metals and some other magnets set the film's thinning and inner displacements and each slab's far face, which DFT holds as they are. r²SCAN+rVV10 in our DFT code (PAW, 480 eV, dipole correction) relaxed up to 6 Å on each side of the interface, and the same atoms of each slab alone, for up to three pairs of endings. The values are those of the pair with the highest work of separation less the cost of its two cuts, which is the potential's less what the bare slabs gain in DFT. Band edges are those of the unstrained bulk crystals in HSE06, plus any spin–orbit shift from r²SCAN in VASP, lined up by the atoms' potentials in each slab's middle, and followed to the interface along any field there.", "check_against_measurements": {"summary": "The valence offsets were compared with published measurements on 103 pairs, whatever face was measured, and the conduction offsets on 40, many of them derived from measured gaps. They were 0.91 and 0.93 eV off (root mean square). Half of the valence offsets were within 0.38 eV, but 19 missed by over 1 eV, and the worst by 3.9 eV. Sorted afterwards, those with a face that is said to be made neutral by a partly filled plane, or with a warning of a field, did no better than predicting no change, and those with a gap of over 6 eV were about 1.2 eV off. The work and the dipole are unchecked. About a fifth of the library was added after this comparison: most of its magnets, ordered alloys and semimetals, every crystal of over 24 atoms, and those with Pr, Nd or a noble gas.", "properties": {"valence offset": {"bar": "missed, with a mean error in a change of 0.92 eV, against a bar of 0.35 and 1.76 for predicting no change", "least_change_taken_as_resolved": "0.95 eV"}, "conduction offset": {"bar": "missed, with a mean error in a change of 0.70 eV, against a bar of 0.35 and 1.42 for predicting no change", "least_change_taken_as_resolved": "0.95 eV"}}}, "warnings": ["Nothing tests how far the two crystals would react in time, or whether this interface could be grown. Other faces, endings or oxygen contents can give very different values."], "caution": "Some of these results are doubtful; see the notes after them.", "substrate": {"formula": "ThS2", "space_group": "Pnma", "lattice_lengths_A": [7.269, 4.285, 8.624], "face": "(100)", "cells_in_the_ending": 1, "outer_planes_before_relaxing": "S, S at 1.2 Å, Th₂ at 2.0 Å, S at 2.8 Å", "on_the_relaxed_bare_face": "each element's outermost atom lies at a depth of 0.0 Å for S and 1.6 Å for Th", "hse06_gap_eV": 1.65, "r2scan_rvv10_gap_without_spin_orbit_coupling_eV": 1.3, "spin_orbit_coupling_included": true, "bare_ionisation_energy_eV": 6.94, "bare_electron_affinity_eV": 5.3}, "film": {"formula": "RuTe2", "space_group": "Pa-3", "lattice_lengths_A": [6.417, 6.417, 6.417], "face": "(110)", "cells_in_the_ending": 1, "outer_planes_before_relaxing": "Te, Ru₂Te₂ at 1.1 Å, Te₂ at 2.3 Å (the cut goes through a plane of Te₂, and leaves it partly filled, with Te)", "on_the_relaxed_bare_face": "each element's outermost atom lies at a depth of 0.0 Å for Te and 1.3 Å for Ru", "note": "The lattice lengths are the unstrained crystal's, and the bare levels the strained film's.", "hse06_gap_eV": 0.7, "r2scan_rvv10_gap_without_spin_orbit_coupling_eV": 0.26, "spin_orbit_coupling_included": true, "bare_ionisation_energy_eV": 5.62, "bare_electron_affinity_eV": 4.92}, "fit": "2 cells of RuTe₂(110) on 3 of ThS₂(100), with [1-10] along [001], in 110.9 Å² and 246 atoms; the film is strained by +0.2% and −5.0% in the plane and +2.1% along its normal", "values": {"valence_offset_eV": 0.41, "conduction_offset_eV": -0.54, "work_of_separation_J_per_m2": 0.93, "shortest_distance_across_A": 2.37, "interface_dipole_eV": -0.92, "alignment": "straddling (type I), with the lower conduction edge in RuTe₂ and the higher valence edge in RuTe₂"}, "standard_errors": {}, "definitions": {"valence_offset_eV": "The film's valence edge less the substrate's.", "conduction_offset_eV": "The film's conduction edge less the substrate's.", "work_of_separation_J_per_m2": "The energy to part the interface into two relaxed slabs, with the film still strained.", "shortest_distance_across_A": "The shortest distance between an atom of the substrate and one of the film.", "interface_dipole_eV": "How far joining raises the film's levels against the substrate's, from where a common vacuum level puts them."}, "search": ["the learned potential PET-MAD, with D3's dispersion, relaxed 32 placings, and has a work of separation of 1.03 J/m² for this one", "ThS₂ ends, before relaxing and in one cell of its face, in S, S at 1.2 Å, Th₂ at 2.0 Å, S at 2.8 Å", "RuTe₂ ends, before relaxing and in one cell of its face, in Te, Ru₂Te₂ at 1.1 Å, Te₂ at 2.3 Å (the cut goes through a plane of Te₂, and leaves it partly filled, with Te)"], "other_endings": [], "bonding": "shortest distance across 2.37 Å (Ru–S, the film's atom first); contacts within 1.17 times their covalent radii and 0.7 Å of both atoms' shortest: Ru–S 3.6 per nm² at 2.37–2.66 Å, Te–Th 6.3 per nm² at 3.08–3.62 Å", "structure": {"cell_A": [[0.0, 8.624, 0.0], [-12.856, 0.0, 0.0], [0.0, 0.0, 64.0]], "symbols": "S S Th Th S S S S Th Th S S S S Th Th S S S S Th Th S S S S Th Th S S S S Th Th S S S S Th Th S S S S Th Th S S S S Th Th S S S S Th Th S S S S Th Th S S S S Th Th S S S S Th Th S S S S Th Th S S S S Th Th S S S S Th Th S S S S Th Th S S S S Th Th S S S S Th Th S S S S Th Th S S S S Th Th S S Te Ru Ru Te Te Te Te Ru Ru Te Te Te Te Ru Ru Te Te Te Te Ru Ru Te Te Te Te Ru Ru Te Te Te Te Ru Ru Te Te Te Te Ru Ru Te Te Te Te Ru Ru Te Te Te Te Ru Ru Te Te Te Te Ru Ru Te Te Te Te Ru Ru Te Te Te Te Ru Ru Te Te Te Te Ru Ru Te Te Te Te Ru Ru Te Te Te Te Ru Ru Te Te Te Te Ru Ru Te Te Te Te Ru Ru Te Te Te Te Ru Ru Te Te Te Te Ru Ru Te Te Te Te Ru Ru Te Te Te", "substrate_atoms": 126, "positions_from_the_learned_potential_A": [[-7.5, 6.88, 7.54], [-5.36, 4.22, 8.06], [-7.5, 3.41, 9.47], [-5.36, 7.22, 9.14], [-7.5, 0.68, 9.73], [-7.5, 5.78, 10.91], [-5.36, 2.84, 11.42], [-5.36, 8.03, 11.97], [-7.5, 1.03, 12.8], [-5.36, 5.38, 12.96], [-7.5, 3.71, 13.66], [-7.5, 7.2, 14.47], [-5.36, 1.43, 14.89], [-5.36, 4.92, 15.69], [-7.5, 3.29, 16.49], [-5.36, 7.6, 16.5], [-7.5, 0.6, 17.3], [-7.5, 5.74, 18.1], [-5.36, 2.88, 18.52], [-5.36, 8.02, 19.33], [-7.5, 1.02, 20.12], [-5.36, 5.33, 20.13], [-7.5, 3.71, 20.93], [-7.5, 7.2, 21.74], [-5.36, 1.43, 22.16], [-5.36, 4.92, 22.96], [-7.5, 3.29, 23.76], [-5.36, 7.6, 23.77], [-7.5, 0.6, 24.56], [-7.5, 5.74, 25.37], [-5.36, 2.88, 25.79], [-5.36, 8.02, 26.6], [-7.5, 1.07, 27.36], [-5.36, 5.41, 27.5], [-7.45, 3.73, 28.27], [-7.43, 7.25, 29.04], [-5.38, 1.47, 29.64], [-5.24, 5.05, 30.4], [-7.46, 3.25, 31.12], [-5.43, 7.71, 31.24], [-7.81, 0.58, 32.1], [-5.14, 3.26, 32.9], [-3.21, 6.88, 7.54], [-1.07, 4.22, 8.06], [-3.22, 3.41, 9.47], [-1.07, 7.22, 9.14], [-3.21, 0.68, 9.73], [-3.22, 5.78, 10.91], [-1.07, 2.84, 11.42], [-1.07, 8.03, 11.97], [-3.21, 1.03, 12.8], [-1.07, 5.38, 12.96], [-3.21, 3.71, 13.66], [-3.21, 7.2, 14.47], [-1.07, 1.43, 14.89], [-1.07, 4.92, 15.69], [-3.21, 3.29, 16.49], [-1.07, 7.6, 16.5], [-3.21, 0.6, 17.3], [-3.21, 5.74, 18.1], [-1.07, 2.88, 18.52], [-1.07, 8.02, 19.33], [-3.21, 1.02, 20.12], [-1.07, 5.33, 20.13], [-3.21, 3.71, 20.93], [-3.21, 7.2, 21.74], [-1.07, 1.43, 22.16], [-1.07, 4.92, 22.96], [-3.21, 3.29, 23.76], [-1.07, 7.6, 23.77], [-3.21, 0.6, 24.56], [-3.21, 5.74, 25.37], [-1.07, 2.88, 25.79], [-1.07, 8.02, 26.6], [-3.23, 1.06, 27.3], [-1.07, 5.3, 27.33], [-3.27, 3.71, 28.17], [-3.36, 7.27, 28.99], [-1.11, 1.49, 29.29], [-1.08, 4.89, 30.16], [-3.2, 3.03, 30.94], [-1.1, 7.63, 30.64], [-3.01, 0.27, 32.17], [-0.99, 2.73, 32.6], [-11.79, 6.88, 7.54], [-9.64, 4.22, 8.06], [-11.79, 3.41, 9.47], [-9.64, 7.22, 9.14], [-11.78, 0.68, 9.73], [-11.79, 5.78, 10.91], [-9.64, 2.84, 11.42], [-9.64, 8.03, 11.97], [-11.78, 1.03, 12.8], [-9.64, 5.38, 12.96], [-11.78, 3.71, 13.66], [-11.78, 7.2, 14.47], [-9.64, 1.43, 14.89], [-9.64, 4.92, 15.69], [-11.78, 3.29, 16.49], [-9.64, 7.6, 16.5], [-11.78, 0.6, 17.3], [-11.78, 5.74, 18.1], [-9.64, 2.88, 18.52], [-9.64, 8.02, 19.33], [-11.78, 1.02, 20.12], [-9.64, 5.33, 20.13], [-11.78, 3.71, 20.93], [-11.78, 7.2, 21.74], [-9.64, 1.43, 22.16], [-9.64, 4.92, 22.96], [-11.78, 3.29, 23.76], [-9.64, 7.6, 23.77], [-11.78, 0.6, 24.56], [-11.78, 5.74, 25.37], [-9.64, 2.88, 25.79], [-9.64, 8.02, 26.6], [-11.77, 1.01, 27.3], [-9.64, 5.34, 27.39], [-11.77, 3.68, 28.1], [-11.74, 7.11, 28.84], [-9.62, 1.44, 29.37], [-9.67, 4.91, 30.25], [-11.75, 3.04, 30.84], [-9.62, 7.58, 30.9], [-11.79, 0.35, 31.67], [-9.86, 3.2, 32.86], [-11.01, 8.14, 56.46], [-11.47, 6.03, 55.08], [-11.41, 1.55, 55.01], [-1.11, 7.1, 55.28], [-9.16, 4.84, 55.25], [-12.38, 3.78, 54.13], [-9.05, 1.62, 54.14], [-8.25, 8.11, 52.89], [-8.3, 3.79, 52.89], [-10.63, 6.98, 52.88], [-12.3, 0.59, 52.84], [-0.99, 5.95, 51.74], [-10.66, 3.77, 51.77], [-11.48, 1.63, 50.58], [-11.48, 5.94, 50.58], [-1.02, 2.75, 50.58], [-9.08, 0.51, 50.59], [-12.31, 8.1, 49.41], [-9.1, 5.94, 49.44], [-8.27, 3.78, 48.27], [-8.27, 8.1, 48.27], [-10.67, 2.67, 48.27], [-12.3, 4.9, 48.26], [-1.01, 1.63, 47.1], [-10.65, 8.09, 47.11], [-11.48, 5.94, 45.95], [-11.48, 1.63, 45.95], [-1.02, 7.06, 45.95], [-9.08, 4.83, 45.95], [-12.31, 3.79, 44.78], [-9.1, 1.62, 44.8], [-8.27, 8.1, 43.63], [-8.27, 3.79, 43.63], [-10.67, 6.98, 43.64], [-12.3, 0.59, 43.63], [-1.01, 5.95, 42.46], [-10.65, 3.78, 42.48], [-11.48, 1.63, 41.32], [-11.48, 5.94, 41.32], [-1.02, 2.75, 41.31], [-9.08, 0.51, 41.32], [-12.31, 8.1, 40.14], [-9.1, 5.94, 40.17], [-8.27, 3.78, 39.02], [-8.26, 8.09, 39.0], [-10.66, 2.67, 39.02], [-12.3, 4.9, 38.99], [-1.01, 1.65, 37.84], [-10.63, 8.09, 37.87], [-11.46, 5.93, 36.69], [-11.49, 1.62, 36.71], [-1.02, 7.08, 36.67], [-9.09, 4.82, 36.72], [-12.21, 3.79, 35.5], [-9.11, 1.6, 35.52], [-8.19, 8.14, 34.34], [-8.31, 3.78, 34.49], [-10.63, 6.97, 34.31], [-12.37, 0.52, 34.51], [-1.0, 5.97, 33.25], [-4.58, 8.14, 56.46], [-5.05, 6.03, 55.08], [-4.99, 1.55, 55.01], [-7.54, 7.1, 55.28], [-2.73, 4.84, 55.25], [-5.95, 3.78, 54.13], [-2.62, 1.62, 54.14], [-1.82, 8.11, 52.89], [-1.87, 3.79, 52.89], [-4.21, 6.98, 52.88], [-5.87, 0.59, 52.84], [-7.42, 5.95, 51.74], [-4.23, 3.77, 51.77], [-5.05, 1.63, 50.58], [-5.05, 5.94, 50.58], [-7.45, 2.75, 50.58], [-2.65, 0.51, 50.59], [-5.88, 8.1, 49.41], [-2.68, 5.94, 49.44], [-1.84, 3.78, 48.27], [-1.84, 8.1, 48.27], [-4.24, 2.67, 48.27], [-5.87, 4.9, 48.26], [-7.44, 1.63, 47.1], [-4.22, 8.09, 47.11], [-5.05, 5.94, 45.95], [-5.05, 1.63, 45.95], [-7.45, 7.06, 45.95], [-2.65, 4.83, 45.95], [-5.88, 3.79, 44.78], [-2.68, 1.62, 44.8], [-1.84, 8.1, 43.63], [-1.84, 3.79, 43.63], [-4.24, 6.98, 43.64], [-5.87, 0.59, 43.63], [-7.44, 5.95, 42.46], [-4.22, 3.78, 42.48], [-5.05, 1.63, 41.32], [-5.05, 5.94, 41.32], [-7.45, 2.75, 41.31], [-2.65, 0.51, 41.32], [-5.88, 8.1, 40.14], [-2.68, 5.94, 40.17], [-1.84, 3.79, 39.03], [-1.84, 8.1, 39.01], [-4.23, 2.67, 39.01], [-5.88, 4.89, 39.0], [-7.45, 1.63, 37.83], [-4.22, 8.07, 37.85], [-5.06, 5.87, 36.67], [-5.06, 1.62, 36.7], [-7.46, 7.05, 36.63], [-2.64, 4.82, 36.74], [-5.95, 3.75, 35.51], [-2.71, 1.66, 35.52], [-1.89, 8.1, 34.42], [-1.7, 3.82, 34.53], [-4.2, 6.81, 34.36], [-5.77, 0.48, 34.45], [-7.53, 5.93, 33.0]], "relaxed_positions_A": [[-7.5, 6.88, 7.54], [-5.36, 4.22, 8.06], [-7.5, 3.41, 9.47], [-5.36, 7.22, 9.14], [-7.5, 0.68, 9.73], [-7.5, 5.78, 10.91], [-5.36, 2.84, 11.42], [-5.36, 8.03, 11.97], [-7.5, 1.03, 12.8], [-5.36, 5.38, 12.96], [-7.5, 3.71, 13.66], [-7.5, 7.2, 14.47], [-5.36, 1.43, 14.89], [-5.36, 4.92, 15.69], [-7.5, 3.29, 16.49], [-5.36, 7.6, 16.5], [-7.5, 0.6, 17.3], [-7.5, 5.74, 18.1], [-5.36, 2.88, 18.52], [-5.36, 8.02, 19.33], [-7.5, 1.02, 20.12], [-5.36, 5.33, 20.13], [-7.5, 3.71, 20.93], [-7.5, 7.2, 21.74], [-5.36, 1.43, 22.16], [-5.36, 4.92, 22.96], [-7.5, 3.29, 23.76], [-5.36, 7.6, 23.77], [-7.5, 0.6, 24.56], [-7.5, 5.74, 25.37], [-5.36, 2.88, 25.79], [-5.36, 8.02, 26.6], [-7.5, 1.04, 27.39], [-5.35, 5.38, 27.51], [-7.46, 3.72, 28.3], [-7.43, 7.23, 29.04], [-5.36, 1.44, 29.66], [-5.24, 5.03, 30.38], [-7.47, 3.29, 31.16], [-5.41, 7.68, 31.24], [-7.74, 0.57, 32.15], [-5.16, 3.27, 32.94], [-3.21, 6.88, 7.54], [-1.07, 4.22, 8.06], [-3.22, 3.41, 9.47], [-1.07, 7.22, 9.14], [-3.21, 0.68, 9.73], [-3.22, 5.78, 10.91], [-1.07, 2.84, 11.42], [-1.07, 8.03, 11.97], [-3.21, 1.03, 12.8], [-1.07, 5.38, 12.96], [-3.21, 3.71, 13.66], [-3.21, 7.2, 14.47], [-1.07, 1.43, 14.89], [-1.07, 4.92, 15.69], [-3.21, 3.29, 16.49], [-1.07, 7.6, 16.5], [-3.21, 0.6, 17.3], [-3.21, 5.74, 18.1], [-1.07, 2.88, 18.52], [-1.07, 8.02, 19.33], [-3.21, 1.02, 20.12], [-1.07, 5.33, 20.13], [-3.21, 3.71, 20.93], [-3.21, 7.2, 21.74], [-1.07, 1.43, 22.16], [-1.07, 4.92, 22.96], [-3.21, 3.29, 23.76], [-1.07, 7.6, 23.77], [-3.21, 0.6, 24.56], [-3.21, 5.74, 25.37], [-1.07, 2.88, 25.79], [-1.07, 8.02, 26.6], [-3.23, 1.03, 27.35], [-1.06, 5.29, 27.37], [-3.25, 3.69, 28.21], [-3.34, 7.24, 28.99], [-1.12, 1.45, 29.35], [-1.06, 4.87, 30.17], [-3.17, 3.05, 31.03], [-1.09, 7.6, 30.73], [-3.04, 0.26, 32.23], [-0.99, 2.76, 32.67], [-11.79, 6.88, 7.54], [-9.64, 4.22, 8.06], [-11.79, 3.41, 9.47], [-9.64, 7.22, 9.14], [-11.78, 0.68, 9.73], [-11.79, 5.78, 10.91], [-9.64, 2.84, 11.42], [-9.64, 8.03, 11.97], [-11.78, 1.03, 12.8], [-9.64, 5.38, 12.96], [-11.78, 3.71, 13.66], [-11.78, 7.2, 14.47], [-9.64, 1.43, 14.89], [-9.64, 4.92, 15.69], [-11.78, 3.29, 16.49], [-9.64, 7.6, 16.5], [-11.78, 0.6, 17.3], [-11.78, 5.74, 18.1], [-9.64, 2.88, 18.52], [-9.64, 8.02, 19.33], [-11.78, 1.02, 20.12], [-9.64, 5.33, 20.13], [-11.78, 3.71, 20.93], [-11.78, 7.2, 21.74], [-9.64, 1.43, 22.16], [-9.64, 4.92, 22.96], [-11.78, 3.29, 23.76], [-9.64, 7.6, 23.77], [-11.78, 0.6, 24.56], [-11.78, 5.74, 25.37], [-9.64, 2.88, 25.79], [-9.64, 8.02, 26.6], [-11.77, 0.99, 27.35], [-9.64, 5.33, 27.42], [-11.76, 3.66, 28.14], [-11.74, 7.1, 28.86], [-9.6, 1.42, 29.41], [-9.69, 4.92, 30.26], [-11.75, 3.04, 30.93], [-9.6, 7.57, 30.98], [-11.78, 0.32, 31.71], [-9.81, 3.11, 32.89], [-11.03, 8.16, 56.57], [-11.5, 6.06, 55.19], [-11.44, 1.58, 55.12], [-1.13, 7.13, 55.39], [-9.19, 4.86, 55.36], [-12.41, 3.81, 54.25], [-9.07, 1.65, 54.25], [-8.28, 8.14, 53.0], [-8.32, 3.82, 53.0], [-10.66, 7.01, 52.99], [-12.32, 0.62, 52.95], [-1.02, 5.97, 51.85], [-10.69, 3.8, 51.89], [-11.5, 1.66, 50.69], [-11.5, 5.97, 50.69], [-1.05, 2.77, 50.69], [-9.11, 0.54, 50.7], [-12.34, 8.13, 49.52], [-9.13, 5.96, 49.55], [-8.29, 3.81, 48.38], [-8.29, 8.13, 48.38], [-10.69, 2.7, 48.38], [-12.32, 4.93, 48.37], [-1.03, 1.66, 47.21], [-10.67, 8.12, 47.23], [-11.5, 5.97, 46.06], [-11.5, 1.66, 46.06], [-1.05, 7.09, 46.06], [-9.11, 4.85, 46.07], [-12.34, 3.82, 44.89], [-9.13, 1.65, 44.92], [-8.29, 8.12, 43.75], [-8.29, 3.81, 43.75], [-10.69, 7.01, 43.75], [-12.32, 0.62, 43.74], [-1.03, 5.97, 42.58], [-10.67, 3.8, 42.59], [-11.5, 1.66, 41.43], [-11.5, 5.97, 41.43], [-1.05, 2.77, 41.43], [-9.11, 0.54, 41.43], [-12.34, 8.13, 40.26], [-9.13, 5.96, 40.28], [-8.3, 3.81, 39.13], [-8.28, 8.12, 39.11], [-10.69, 2.7, 39.13], [-12.33, 4.93, 39.1], [-1.05, 1.67, 37.95], [-10.66, 8.1, 37.97], [-11.48, 5.95, 36.77], [-11.52, 1.64, 36.78], [-1.05, 7.1, 36.78], [-9.09, 4.85, 36.85], [-12.31, 3.82, 35.66], [-9.13, 1.62, 35.63], [-8.19, 8.2, 34.41], [-8.36, 3.82, 34.63], [-10.62, 7.0, 34.39], [-12.4, 0.55, 34.59], [-1.08, 5.97, 33.34], [-4.6, 8.16, 56.57], [-5.07, 6.06, 55.19], [-5.01, 1.58, 55.12], [-7.56, 7.13, 55.39], [-2.76, 4.86, 55.36], [-5.98, 3.81, 54.25], [-2.64, 1.65, 54.25], [-1.85, 8.14, 53.0], [-1.89, 3.82, 53.0], [-4.23, 7.01, 52.99], [-5.9, 0.62, 52.95], [-7.44, 5.97, 51.85], [-4.26, 3.8, 51.89], [-5.08, 1.66, 50.69], [-5.08, 5.97, 50.69], [-7.48, 2.77, 50.69], [-2.68, 0.54, 50.7], [-5.91, 8.13, 49.52], [-2.7, 5.96, 49.55], [-1.87, 3.81, 48.38], [-1.87, 8.13, 48.38], [-4.26, 2.7, 48.38], [-5.89, 4.93, 48.37], [-7.46, 1.66, 47.21], [-4.24, 8.12, 47.23], [-5.08, 5.97, 46.06], [-5.08, 1.66, 46.06], [-7.48, 7.09, 46.06], [-2.68, 4.85, 46.07], [-5.91, 3.82, 44.89], [-2.7, 1.65, 44.92], [-1.87, 8.12, 43.75], [-1.87, 3.81, 43.75], [-4.26, 7.01, 43.75], [-5.89, 0.62, 43.74], [-7.46, 5.97, 42.58], [-4.24, 3.8, 42.59], [-5.08, 1.66, 41.43], [-5.08, 5.97, 41.43], [-7.48, 2.77, 41.43], [-2.68, 0.54, 41.43], [-5.91, 8.13, 40.26], [-2.7, 5.96, 40.28], [-1.87, 3.82, 39.13], [-1.86, 8.12, 39.11], [-4.26, 2.7, 39.13], [-5.91, 4.92, 39.11], [-7.47, 1.66, 37.95], [-4.25, 8.09, 37.96], [-5.09, 5.89, 36.75], [-5.09, 1.66, 36.79], [-7.47, 7.1, 36.73], [-2.67, 4.84, 36.84], [-6.0, 3.78, 35.62], [-2.72, 1.66, 35.64], [-1.9, 8.13, 34.52], [-1.75, 3.83, 34.64], [-4.21, 6.83, 34.46], [-5.77, 0.51, 34.54], [-7.53, 5.95, 33.09]], "largest_force_eV_per_A": 0.017}, "notes_on_the_results": {"warnings": ["Alone, the slab of RuTe₂ has states deep in its gap, as a face that isn't fully reconstructed does. Its bare levels, the dipole and the work may therefore be far from a real surface's, and so may the line-up where the crystals hardly bond.", "The joined cell has next to no gap in r²SCAN, so the offsets depend on how the states there are filled."]}, "run_times": ["structure search with the learned potential PET-MAD and D3 (246 atoms): 542 s on 16 vCPUs (AMD EPYC).", "r²SCAN+rVV10 potentials and edges of a bulk crystal in our DFT code, 2 runs (12 atoms): 7 to 9 s each on 16 vCPUs (AMD EPYC).", "HSE06 band edges of a bulk crystal in our DFT code, 2 runs (12 atoms): 9 to 16 s each on 16 vCPUs (AMD EPYC, Intel Xeon).", "r²SCAN+rVV10 relaxation of a slab in our DFT code, 3 runs (120 to 246 atoms): 228 to 3,405 s each on 16 vCPUs (AMD EPYC, Intel Xeon).", "r²SCAN+rVV10 single point of a slab in our DFT code (246 atoms): 363 s on 60 vCPUs (AMD EPYC).", "r²SCAN+rVV10 single point of a slab in our DFT code, 2 runs (120 to 126 atoms): 148 to 206 s each on 16 vCPUs (AMD EPYC, Intel Xeon)."]}